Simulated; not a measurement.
{"formula": "CsWAsO6", "space_group": "Ima2", "property": "Bader charges", "method": {"name": "r²SCAN, with Bader's analysis of the density", "program": "our DFT code", "known_error": "In our tests on over 100 crystals, our DFT code's and VASP's mean charges of an element differed by 0.01 e in the median, and by about 0.3 e at most, in perchlorates, where our DFT code's match a calculation with all the electrons."}, "notes": ["Sites are numbered by element in the order of the structure's list, and are given only where an element's atoms differ by 0.05 e or more.", "A Bader charge is not an oxidation state: in a salt it's usually smaller, and in an alloy it also counts how the atoms share the space.", "Our own script averages the atoms' charges, and gives any maximum of the density on a bond between two like atoms of a non-metal or metalloid to those atoms.", "The values leave out spin–orbit coupling.", "The remaining notes are on the crystal's structure and ground state.", "The gap in r²SCAN is typically 20 to 30% too narrow, by our tests."], "values": {"mean_charges_e": {"Cs": 0.91, "W": 3.15, "As": 2.96, "O": -1.17}, "charges_of_unlike_sites_e": {"O1": -1.21, "O2": -1.13, "O3": -1.18, "O4": -1.17}, "mean_basin_volumes_Å3": {"Cs": 32.1, "W": 8.7, "As": 5.7, "O": 12.7}}, "structure": {"cell": {"a": 6.803, "b": 9.901, "c": 7.295}, "sites": [["Cs", "4b", 0.25, 0.132, 0], ["W", "4b", 0.25, 0.7426, 0.2614], ["As", "4a", 0, 0, 0.4897], ["O", "4b", 0.25, 0.064, 0.4894], ["O", "4b", 0.25, 0.6779, 0.4933], ["O", "8c", 0.0543, 0.6262, 0.813], ["O", "8c", 0.0548, 0.6246, 0.169]], "relaxed_in": "r²SCAN", "starting_structure": "a guess, made by putting other elements into another crystal's structure, and relaxing or resizing it with learned potentials"}, "ground_state": {"method": "r²SCAN", "program": "our DFT code", "energy_above_hull_meV_per_atom": 10, "magnetic_order": "none"}, "run_times": {"this_property": ["Our DFT code, r²SCAN single point with Bader charges (18 atoms, 180 k-points): 88 s on 4 vCPUs (Intel Xeon)."]}}